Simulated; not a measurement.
{"reaction": "TiF4 + SiCl4 → TiClF3 + SiCl3F", "what": "Exchange of ligands in the gas: F on Ti changes places with Cl on the Si of SiCl4.", "about": "One reaction of two uncharged molecules in the gas. The first is a precursor for atomic layer or chemical vapour deposition, a fragment of one or the product of its earlier exchanges, and the other a co-reactant, etchant, by-product or radical that it may meet. Such reactions run where doses overlap, and are only analogues of those on a surface. The reaction was listed by rule, so the same pair may react faster in another way, and its molecules may never have been made. Each is taken as a monomer, though some, such as BH3 and many of Al's, dimerise. Formulas show which atoms are joined, and no multiple bonds.", "method": {"program": "PySCF 2.15.1, in Gaussian basis sets with density fitting. Elements beyond Kr have scalar-relativistic core potentials, and lighter ones no relativity.", "search": "The learned potential OrbMol-v2 searched each molecule's shapes, conformers and spins. It sought the path from random guesses with the bonds half made, and by drawing the free molecules together, and followed each saddle down on both sides. Isomers of one complex are taken to interconvert freely.", "structures": "The lowest few forms of each molecule and the lowest path's saddles were relaxed in ωB97X-D3(BJ), in def2-TZVP with def2-SVP on C and H. So were that path's intermediates, and the reactants' complex and the deepest one where the potential binds them by over 34 kJ/mol, in one whole spin. That functional also gave the harmonic vibrations (by finite differences), the dipoles, the Mayer bond orders and the Hirshfeld charges, whose free atoms are spherical, spin-restricted Hartree–Fock ones.", "energies": "Single points on those structures in def2-TZVPD, with no counterpoise correction. ωB97M-V is the main method, and each molecule has the spin that is lowest in it. Open shells are unrestricted, and so is a singlet saddle, pair's complex or molecule with a partly filled d shell, where ωB97X-D3(BJ) finds that lower. Those states were tested for stability only in that functional, from which the others start. The d⁰ molecules of Cr, Ru and Os were tested too, unless a doubt says otherwise, but are taken as open shells only where all four functionals prefer that by 8 kJ/mol or more, since exact exchange favours it. Other singlet molecules are restricted and untested. r²SCAN has no exact exchange, and usually puts barriers too low. Spin–orbit coupling is left out, but for the levels of free O, OH and halogen atoms, which are from separate first-order PBE0 runs in our DFT code.", "CCSD(T)": "On restricted Hartree–Fock orbitals with a frozen core, in def2-TZVPP, plus MP2's change on going to def2-QZVPP. It isn't extrapolated to a complete basis. Transition metals' outer s and p shells, and the d shells of Ga to Br and In to I, are correlated in these valence bases with no counterpoise correction, which overbinds their saddles and complexes (by up to 26 kJ/mol, or 39%, in a few tests in MP2).", "thermal_terms": "Ideal gases at 1 bar, of rigid rotors with unscaled harmonic vibrations, each in one conformer. The entropy of modes under about 100 cm⁻¹ is damped by Grimme's formula. All the methods share these terms.", "rates": "Transition-state theory from the free reactants over each saddle, with Eckart's tunnelling. That is in series with their meeting, as hard spheres 5 Å across, and with the products' parting, by detailed balance with such a meeting (or for a single product, with its falling apart at kT/h). They're forward rates, in the limit of high pressure, with any complex in a steady state. An error of 10 kJ/mol changes one eightfold at 300 °C. The shared entropies' error can be tenfold too, and isn't in the spread."}, "known_errors": ["Against measurements on small molecules, ωB97M-V missed three of our five marks. Its reaction enthalpies are off by 7 kJ/mol on average (8%) in 27 cases with no transition metal, which passed, and by 20 (24%) in 14 with one, which missed. Its 16 rates of abstraction are off threefold on average, which passed. Its 12 other rates are off twentyfold, and their changes between like cases by 106%, which missed. The worst are its only two of transition metals: Ti(NMe2)4 with NH3 is ten million times too slow, for no known reason, and Fe(CO)4 with H2, which changes spin, 20,000 times too fast. Its 20 activation energies are off by 7 kJ/mol (42%), which missed. In that order CCSD(T), which lacks that Ti case, is off by 6%, 16%, elevenfold, eightfold and 21%. Four more cases have no calculated rate. Nearly all the rates are of silanes and germanes, and none is of Mo, W, Ru, Rh or Ir, nor of an exchange between centres, a silylation, an addition to an oxo or a transfer of O.", "In 47 random cases with a rate, most of them small, a separate search from other random starts gave one over ten times higher in 1 (2%), by 300,000 times, and over ten times lower in 2.", "DFT refines only the potential's lowest saddle for a stage, unless that fails. "], "molecules": {"TiF4": {"spin": "singlet", "reacting_bonds": ["Ti–F 1.74 Å, order 0.98"], "dipole_D": 0.0, "symmetry_number": 12}, "SiCl4": {"spin": "singlet", "reacting_bonds": ["Si–Cl 2.02 Å, order 1.25"], "charges_e": ["Si +0.34"], "dipole_D": 0.01, "symmetry_number": 12}, "TiClF3": {"spin": "singlet", "reacting_bonds": ["Ti–Cl 2.17 Å, order 1.12"], "dipole_D": 0.09, "symmetry_number": 3}, "SiCl3F": {"spin": "singlet", "reacting_bonds": ["Si–F 1.58 Å, order 1.18"], "charges_e": ["Si +0.42"], "dipole_D": 0.54, "symmetry_number": 3}}, "reaction_enthalpy_at_298_K_kJ_mol": {"ωB97M-V": -22.2, "PW6B95-D3(BJ)": -25.3, "PBE0-D3(BJ)": -20.4, "r²SCAN-D4": -26.9, "CCSD(T)": -31.6, "range": "11.2 kJ/mol, 44% of their mean size", "signs": "agree"}, "of_which_zero_point_kJ_mol": 1.0, "reaction_entropy_at_298_K_J_mol_K": 22.8, "ωB97M-V_reaction_free_energy_at_1_bar_kJ_mol": {"100 °C": -30.7, "200 °C": -32.9, "300 °C": -35.2, "400 °C": -37.4}, "paths": [{"whole_spin": "singlet", "tries": 192, "path": "The lowest found. A lower one may exist.", "stages": [{"saddle_between": "the reactants' complex and the products' complex, by descents in DFT", "imaginary_mode_cm-1": "73i", "enthalpy_over_the_free_reactants_at_298_K_kJ_mol": {"ωB97M-V": 76.0, "PW6B95-D3(BJ)": 72.3, "PBE0-D3(BJ)": 78.5, "r²SCAN-D4": 71.0, "CCSD(T)": 74.5, "range": "7.5 kJ/mol, 10% of their mean size", "signs": "agree"}, "of_which_zero_point_kJ_mol": 2.9, "entropy_at_298_K_J_mol_K": -154.0, "parting": ["Ti–F 2.05 Å, order 0.33", "Si–Cl 2.34 Å, order 0.63"], "forming": ["Ti–Cl 2.37 Å, order 0.68", "Si–F 1.77 Å, order 0.69"], "charge_on_the_first_reactants_atoms_e": -0.02, "structure_Å": "Ti 0.00 0.00 0.00; F -0.11 1.49 0.89; F -0.23 -1.32 -1.56; F 1.70 -0.33 0.04; F -0.92 -1.07 1.00; Cl 1.37 -0.66 -3.72; Si -0.59 -0.75 -3.19; Cl -1.53 -2.53 -3.53; Cl -0.95 1.13 -1.86; Cl -1.53 0.32 -4.69"}]}], "rates": {"°C": [100, 200, 300, 400], "log10_rate_constant_cm3_per_molecule_and_s": {"ωB97M-V": [-25.2, -22.9, -21.3, -20.2], "PW6B95-D3(BJ)": [-24.7, -22.4, -21.0, -19.9], "PBE0-D3(BJ)": [-25.6, -23.1, -21.5, -20.4], "r²SCAN-D4": [-24.5, -22.3, -20.9, -19.8], "CCSD(T)": [-25.0, -22.7, -21.2, -20.1], "range": [1.1, 0.8, 0.6, 0.6]}, "ωB97M-V_log10_chance_per_collision": [-15.6, -13.3, -11.8, -10.7], "ωB97M-V_limited_at_300_°C_by": "a saddle", "ωB97M-V_tunnelling_factor_at_the_highest_saddle": [1.0, 1.0, 1.0, 1.0]}, "run_times": ["search over shapes, conformers and spins, with the learned potential OrbMol-v2, 4 runs (5 atoms): 10 to 20 s each on 4 vCPUs (AMD EPYC, Intel Xeon).", "ωB97X-D3(BJ) relaxations and vibrations, and single points in four functionals, in PySCF, 4 runs (5 atoms): 98 to 138 s each on 8 vCPUs (AMD EPYC).", "search for a reaction's path, with the learned potential OrbMol-v2, 2 runs (10 atoms): 174 to 264 s each on 16 vCPUs (AMD EPYC, Intel Xeon).", "ωB97X-D3(BJ) saddle search and vibrations, and single points in four functionals, in PySCF (10 atoms): 3,363 s on 16 vCPUs (AMD EPYC).", "CCSD(T) in a triple-zeta basis, and MP2 in that and a quadruple-zeta one, in PySCF (10 atoms): 4,141 s on 32 vCPUs (AMD EPYC).", "CCSD(T) in a triple-zeta basis, and MP2 in that and a quadruple-zeta one, in PySCF, 4 runs (5 atoms): 162 to 285 s each on 8 vCPUs (AMD EPYC)."]}